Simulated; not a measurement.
{"property": "local vibrational modes of a defect", "host": "4H-SiC", "formula": "SiC", "defect": "C on a site of Si paired with an interstitial C", "symbol": "C_Si–C_i", "charge": "+1", "space_group_of_the_host": "P6_3mc", "series": ["Local modes of C on a site of Si paired with another defect, in 4H-SiC", "Local modes of C_Si–C_i in 4H-SiC, by charge", "Local modes of C_Si–C_i(+1) across hosts"], "method": "Every value is calculated by DFT, and not measured, in the plane-wave PAW program VASP 6.6.1, and is in the meta-GGA r²SCAN unless it's under another method's name. The cell has 96 sites, on the lattice of r²SCAN in our DFT code, with one mean-value k-point, a cutoff of 500 eV and the PAW files C_GW_new and Si. Its charge has a uniform background, and its forces no correction for that. Each run began with a rough one in PBEsol, from neutral atoms, whose mismatch in charge can set off a BRMIX warning there. The form and spin that it starts from were the lowest at this charge in HSE06, in a search of many sites, shapes and spins in our DFT code, on an earlier build, in which this charge is stable for some Fermi levels. That leaves out states whose carrier spreads into the host's bands. Such a search misses a lower form in about 4% of cases. r²SCAN relaxed that start, and moved each light atom (C#2 and C#1) by ±0.02 Å along three axes. The other force constants began as the perfect supercell's in r²SCAN, with guessed springs for new bonds. Those that a local mode needs were then calculated, by further moves along it, until at least 95% of it lay along calculated moves. That analysis is by our own code. To compare methods, the screened hybrid HSE06 and the GGAs PBEsol and RPBE were each set to relax the defect in that cell, and to move it there along the highest of those modes, up to three (only the highest of a degenerate set), allowing for a small change in their shape. All keep that one lattice. Each method's own would change its values. There is no dispersion term, spin–orbit coupling, temperature or zero-point expansion of the lattice.", "lab_check": "For modes of heavier atoms, r²SCAN passed a check against 45 measured lines in semiconductors, with none in an oxide. It found no mode for one. Its harmonic values of the rest were 2.0% off on average and 9% at worst, and its changes between defects in one host were 8% off, with the right sign in 269 of the 270 that were over 3%. HSE06 was about 2% off, and PBEsol and RPBE 3 to 4% too low. Over both H and heavier atoms, 45 isotope shifts were 4.6% off. Most of the measured lines were read in abstracts, reviews and tables, and no mode in a gap of the host's bands was among them.", "known_error": "In 95 defects in oxides, nitrides and other crystals with wide gaps, a cell of about twice this size changed local modes by 0.5% on average and 2.6% at most, but for one that relaxed otherwise. A 2×2×2 k-mesh changed those of about 120 defects by 0.2% on average and 3% at most. Harder PAW files at 950 eV changed 115 defects' modes by 0.5% on average and 7% at most. Moving every atom changed three defects' by at most 0.2%. A mode near a band's edge can count as local in one cell and not in another, and one can be missed if it's weakly localised, above all in a gap, or if it lies mostly on a displaced neighbour. Under 1,000 cm⁻¹ HSE06's values, which come from its forces, are now and then rough. ", "definitions": "A local mode here lies outside the perfect crystal's phonon bands (over 1% above their top, or in a gap and 2.5% clear of them), and has at least 30% of its kinetic energy on the light atoms and their neighbours. The defect's other atoms may have modes of their own, which are given apart, and only where they were calculated and lie over 2% above the bands. The point group is that of the atoms within about 3 Å of the defect, to 0.05 Å. Modes that it makes degenerate are given as one, at their mean, since the cell's shape and its k-points can split them, and can lower the point group too. Wavenumbers are harmonic unless they're called anharmonic, and are for each element's commonest isotope. Whether a mode shows in infrared absorption or Raman scattering isn't calculated. A light atom's force constants and own wavenumbers are with every other atom held, along its three principal axes, and aren't lines of a spectrum. Its quartiles are those of the wavenumbers among which its kinetic energy along that axis is shared once all atoms move. Inside the host's bands these are rough, since they rest mostly on the perfect crystal's force constants, and are no sharp lines. A small v is a vacancy.", "notes": ["PBEsol has no values, as by our test it relaxed to another structure, or put the unpaired electrons elsewhere."], "structure_in_r²SCAN": {"shape": "One C lies 0.73 Å from a 4-fold site of Si, with 3 C at 1.40 to 1.52 Å. One C lies 0.67 Å from a 4-fold site of Si, with 3 C at 1.40 to 1.48 Å. Those two atoms are 1.40 Å apart.", "point_group": "Cs", "atoms_Å": {"C#1": "0.000 0.000 0.000", "C#2": "1.035 0.582 0.743", "C#3": "0.765 0.409 2.185", "C#4": "2.087 1.203 -0.088", "C#5": "-1.005 1.071 -0.385", "C#6": "0.418 -1.413 -0.369", "C#7": "0.577 3.855 -0.287"}, "largest_force_left_eV/Å": 0.004}, "electrons_in_r²SCAN": {"net_spin_μB": 1, "moments_in_the_atoms'_spheres_μB": {"C#1": 0.4}, "least_gap_within_one_spin_at_the_k_point_eV": 0.67, "energies_of_other_net_spins_above_it_unrelaxed_eV": {"3 μB": 1.73}}, "top_of_the_host's_phonon_bands_in_r²SCAN": "956 cm⁻¹, from the force constants of a perfect cell of 160 sites. Those lack the long-range field of the longest longitudinal optical waves, which may lie higher, or in a gap. Without that field a gap among the optical bands can also close, and a mode in it then isn't listed.", "local_modes": [{"r²SCAN_wavenumber_cm⁻¹": 1424, "degeneracy": 1, "lies": "49% above the host's phonon bands", "motion": "It's shared by C#1 and C#2.", "shares_of_its_kinetic_energy": {"C#1": 0.5, "C#2": 0.48}, "moves_for_a_longest_of_1": {"C#1": "-0.72 -0.40 -0.57", "C#2": "0.72 0.41 0.51", "C#3": "-0.04 -0.02 -0.06", "C#4": "-0.07 -0.03 -0.01", "C#5": "0.08 0.00 0.06", "C#6": "0.04 0.06 0.07"}, "changes_of_bonds_with_those_moves": {"C#1–C#2": 1.97, "C#2–C#3": -0.36, "C#2–C#4": -0.46, "C#1–C#5": -0.4, "C#1–C#6": -0.37}, "direction_of_C#1's_move": "56° from the c axis", "isotopes_in_r²SCAN": [{"change": "¹³C in place of ¹²C at C#2 and C#1", "wavenumber_cm⁻¹": 1369, "shift_cm⁻¹": -55.0}], "by_method_cm⁻¹": {"r²SCAN": 1424, "HSE06": 1443, "RPBE": 1406}, "methods'_range_as_%_of_their_mean": 2.6}, {"r²SCAN_wavenumber_cm⁻¹": 1114, "degeneracy": 1, "lies": "16% above the host's phonon bands", "shares_of_its_kinetic_energy": {"C#2": 0.56, "C#3": 0.22, "C#4": 0.17}, "moves_for_a_longest_of_1": {"C#2": "0.41 0.29 -0.87", "C#3": "-0.13 -0.11 0.60", "C#4": "-0.33 -0.22 0.38", "C#7": "-0.03 0.04 0.02"}, "changes_of_bonds_with_those_moves": {"C#2–C#3": 1.58, "C#2–C#4": -1.44}, "direction_of_C#2's_move": "30° from the c axis", "isotopes_in_r²SCAN": [{"change": "¹³C in place of ¹²C at C#2 and C#1", "wavenumber_cm⁻¹": 1090, "shift_cm⁻¹": -23.8}], "by_method_cm⁻¹": {"r²SCAN": 1114, "HSE06": 1146, "RPBE": 1119}, "methods'_range_as_%_of_their_mean": 2.9}, {"r²SCAN_wavenumber_cm⁻¹": 1066, "degeneracy": 1, "lies": "11% above the host's phonon bands", "shares_of_its_kinetic_energy": {"C#1": 0.55, "C#5": 0.22, "C#6": 0.21}, "moves_for_a_longest_of_1": {"C#1": "0.48 -0.88 0.01", "C#3": "0.04 -0.09 0.00", "C#4": "0.03 -0.04 0.00", "C#5": "-0.39 0.45 -0.20", "C#6": "-0.17 0.56 0.18"}, "changes_of_bonds_with_those_moves": {"C#1–C#5": 1.56, "C#1–C#6": -1.56}, "direction_of_C#1's_move": "89° from the c axis", "isotopes_in_r²SCAN": [{"change": "¹³C in place of ¹²C at C#2 and C#1", "wavenumber_cm⁻¹": 1043, "shift_cm⁻¹": -22.8}], "by_method_cm⁻¹": {"r²SCAN": 1066, "HSE06": 1103, "RPBE": 1096}, "methods'_range_as_%_of_their_mean": 3.5}, {"r²SCAN_wavenumber_cm⁻¹": 991, "degeneracy": 1, "lies": "4% above the host's phonon bands, but so near them that the longest longitudinal optical waves, which the cell lacks, may reach it", "shares_of_its_kinetic_energy": {"C#4": 0.26, "C#3": 0.21, "C#1": 0.15, "C#2": 0.14, "C#5": 0.07, "C#6": 0.07}, "moves_for_a_longest_of_1": {"C#1": "-0.50 -0.30 -0.47", "C#2": "-0.57 -0.30 -0.31", "C#3": "0.20 0.06 0.86", "C#4": "0.84 0.48 -0.24", "C#5": "0.37 -0.13 0.34", "C#6": "0.11 0.40 0.28", "C#7": "0.08 -0.03 0.02"}, "changes_of_bonds_with_those_moves": {"C#2–C#3": 0.96, "C#2–C#4": 1.29, "C#1–C#5": -0.67, "C#1–C#6": -0.66}, "isotopes_in_r²SCAN": [{"change": "¹³C in place of ¹²C at C#2 and C#1", "wavenumber_cm⁻¹": 981, "shift_cm⁻¹": -10.4}]}, {"r²SCAN_wavenumber_cm⁻¹": 720, "degeneracy": 1, "lies": "in the gap between the host's phonon bands, from 627 to 740 cm⁻¹", "motion": "It's mostly a motion of other atoms, with under a tenth of its kinetic energy on C#2 and C#1.", "shares_of_its_kinetic_energy": {"C#3": 0.16, "C#6": 0.14, "C#5": 0.12, "C#4": 0.09}, "moves_for_a_longest_of_1": {"C#1": "0.07 0.05 0.12", "C#2": "-0.02 0.13 -0.05", "C#3": "-1.00 0.01 -0.05", "C#4": "0.30 -0.54 -0.46", "C#5": "0.09 0.67 0.57", "C#6": "0.87 -0.10 0.40", "C#7": "0.01 -0.16 0.02"}, "changes_of_bonds_with_those_moves": {"C#1–C#2": -0.13, "C#2–C#3": 0.19, "C#2–C#4": 0.18, "C#1–C#5": 0.31, "C#1–C#6": 0.29}}, {"r²SCAN_wavenumber_cm⁻¹": 712, "degeneracy": 1, "lies": "in the gap between the host's phonon bands, from 627 to 740 cm⁻¹", "motion": "It's mostly a motion of other atoms, with under a tenth of its kinetic energy on C#2 and C#1.", "shares_of_its_kinetic_energy": {"C#5": 0.2, "C#4": 0.18, "C#6": 0.16, "C#7": 0.07, "C#3": 0.04}, "moves_for_a_longest_of_1": {"C#1": "-0.18 0.06 -0.02", "C#2": "-0.07 0.11 -0.07", "C#3": "0.29 0.21 -0.21", "C#4": "0.60 -0.32 0.66", "C#5": "-0.78 -0.42 -0.46", "C#6": "0.80 -0.06 0.42", "C#7": "0.19 -0.52 -0.16"}, "changes_of_bonds_with_those_moves": {"C#2–C#3": -0.21, "C#2–C#4": -0.12, "C#1–C#5": 0.18, "C#1–C#6": 0.27}}, {"r²SCAN_wavenumber_cm⁻¹": 705, "degeneracy": 1, "lies": "in the gap between the host's phonon bands, from 627 to 740 cm⁻¹", "motion": "It's mostly a motion of other atoms, with under a tenth of its kinetic energy on C#2 and C#1.", "shares_of_its_kinetic_energy": {"C#3": 0.19, "C#6": 0.16, "C#4": 0.14, "C#5": 0.08, "C#7": 0.02}, "moves_for_a_longest_of_1": {"C#1": "-0.01 0.13 0.11", "C#2": "0.04 -0.06 0.01", "C#3": "-0.11 -0.99 0.09", "C#4": "-0.46 0.41 -0.58", "C#5": "-0.09 -0.43 -0.46", "C#6": "0.47 0.15 0.77", "C#7": "0.02 0.28 0.17"}, "changes_of_bonds_with_those_moves": {"C#2–C#3": 0.21, "C#2–C#4": 0.17, "C#1–C#5": -0.2}}], "light_atoms_in_r²SCAN": [{"atom": "C#2", "neighbours_Å": {"C#1": 1.401, "C#3": 1.477, "C#4": 1.477}, "principal_axes": [{"axis": "-0.73 -0.41 -0.54", "force_constant_eV/Å²": 53.9, "own_wavenumber_cm⁻¹": 1105, "quartiles_cm⁻¹": [550, 990, 1420]}, {"axis": "-0.44 -0.32 0.84", "force_constant_eV/Å²": 35.5, "own_wavenumber_cm⁻¹": 897, "quartiles_cm⁻¹": [530, 1110, 1110]}, {"axis": "-0.52 0.85 0.05", "force_constant_eV/Å²": 20.8, "own_wavenumber_cm⁻¹": 687, "quartiles_cm⁻¹": [590, 620, 840]}]}, {"atom": "C#1", "neighbours_Å": {"C#2": 1.401, "C#5": 1.518, "C#6": 1.519}, "principal_axes": [{"axis": "-0.72 -0.39 -0.58", "force_constant_eV/Å²": 55.6, "own_wavenumber_cm⁻¹": 1123, "quartiles_cm⁻¹": [580, 1420, 1420]}, {"axis": "0.47 -0.88 0.01", "force_constant_eV/Å²": 31.7, "own_wavenumber_cm⁻¹": 848, "quartiles_cm⁻¹": [430, 1070, 1070]}, {"axis": "-0.51 -0.27 0.82", "force_constant_eV/Å²": 11.0, "own_wavenumber_cm⁻¹": 500, "quartiles_cm⁻¹": [410, 480, 540]}]}], "bonds_by_method_Å": {"C#1–C#2": {"r²SCAN": 1.401, "HSE06": 1.403, "RPBE": 1.407}}, "host_crystal": {"primitive_cell_Å": ["3.0779 0.0000 0.0000", "-1.5390 2.6655 0.0000", "0.0000 0.0000 10.0772"], "supercell_matrices": {"96 sites": [[4, 2, 0], [-2, 2, 0], [1, 2, 1]]}}, "run_times": ["r²SCAN relaxation, force constants and local modes, in VASP, in the small cell (97 atoms): 7,682 s on 16 vCPUs (AMD EPYC).", "HSE06 relaxation and displacements, in VASP, in the small cell (97 atoms): 1,837 s on 32 vCPUs (Intel Xeon).", "PBEsol relaxation and displacements, in VASP, in the small cell (97 atoms): 1,069 s on 16 vCPUs (AMD EPYC).", "RPBE relaxation and displacements, in VASP, in the small cell (97 atoms): 815 s on 16 vCPUs (AMD EPYC).", "r²SCAN single point at another spin, in VASP, in the small cell (97 atoms): 152 s on 16 vCPUs (AMD EPYC)."]}